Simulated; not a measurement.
{"formula": "KAtCl4", "space_group": "I4/mcm", "property": "Bader charges", "method": {"name": "r²SCAN+rVV10, with Bader's analysis of the density", "program": "our DFT code", "known_error": "In our tests on over 100 crystals, our DFT code's and VASP's mean charges of an element differed by 0.01 e in the median, and by about 0.3 e at most, in perchlorates, where our DFT code's match a calculation with all the electrons."}, "notes": ["A Bader charge is not an oxidation state: in a salt it's usually smaller, and in an alloy it also counts how the atoms share the space.", "Our own script averages the atoms' charges, and gives any maximum of the density on a bond between two like atoms of a non-metal or metalloid to those atoms.", "The values leave out spin–orbit coupling.", "The remaining notes are on the crystal's structure and ground state.", "Rough estimates, from structures that learned potentials relaxed, put some other structures of this formula higher, and DFT didn't calculate them.", "Nearly all the compounds of At from which the hull is built are copies of like elements' compounds, so a missing competing phase is likelier than usual.", "Spin–orbit coupling, left out unless a result names it, is strong in At. In our r²SCAN tests it raised four astatides' formation energies by 0.2 eV per At atom, lowered KAtF₄'s by as much, and narrowed the astatides' gaps by up to 0.9 eV.", "The gap of a halide in r²SCAN+rVV10 is typically 25 to 35% too narrow, by our tests."], "values": {"mean_charges_e": {"K": 0.87, "At": 1.38, "Cl": -0.56}, "mean_basin_volumes_Å3": {"K": 20.4, "At": 29.3, "Cl": 32.7}}, "structure": {"cell": {"a": 7.473, "c": 13.558}, "sites": [["K", "4a", 0, 0, 0.25], ["At", "4d", 0, 0.5, 0], ["Cl", "16l", 0.174, 0.674, 0.134]], "relaxed_in": "r²SCAN+rVV10", "starting_structure": "a guess, made by putting other elements into another crystal's structure, with its cell estimated from like compounds, by learned potentials and a fit to DFT's volumes"}, "ground_state": {"method": "r²SCAN+rVV10", "program": "our DFT code", "energy_above_hull_meV_per_atom": 0, "magnetic_order": "none"}, "notes_on_the_results": {"notes": ["The basins leave out 5% of the cell, where the density is under 0.001 electrons per bohr³."]}, "run_times": {"this_property": ["Our DFT code, r²SCAN+rVV10 single point with Bader charges (12 atoms, 5×5×5 k-mesh): 55 s on 4 vCPUs (Intel Xeon)."]}}